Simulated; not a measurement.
{"material": "Cmcm DyCl₃(010) on P6₃/m Ca₅P₃O₁₂F(10-11)", "family": "junctions of semiconductors and insulators", "design": {"substrate": "Ca5P3O12F", "film": "DyCl3", "fit": 1}, "method": "One abrupt interface between two stoichiometric slabs in vacuum, at 0 K, with the film strained to the substrate. Indices are on the axes of each space group's standard setting. Each crystal was relaxed beforehand in r²SCAN+rVV10 in VASP. The learned potential PET-MAD ranked its faces and endings, and with D3 chose the arrangement, and but for magnetic metals and some other magnets set the film's thinning and inner displacements and each slab's far face, which DFT holds as they are. r²SCAN+rVV10 in our DFT code (PAW, 480 eV, dipole correction) relaxed up to 6 Å on each side of the interface, and the same atoms of each slab alone, for up to three pairs of endings. The values are those of the pair with the highest work of separation less the cost of its two cuts, which is the potential's less what the bare slabs gain in DFT. Band edges are those of the unstrained bulk crystals in HSE06, plus any spin–orbit shift from r²SCAN in VASP, lined up by the atoms' potentials in each slab's middle, and followed to the interface along any field there.", "check_against_measurements": {"summary": "The valence offsets were compared with published measurements on 103 pairs, whatever face was measured, and the conduction offsets on 40, many of them derived from measured gaps. They were 0.91 and 0.93 eV off (root mean square). Half of the valence offsets were within 0.38 eV, but 19 missed by over 1 eV, and the worst by 3.9 eV. Sorted afterwards, those with a face that is said to be made neutral by a partly filled plane, or with a warning of a field, did no better than predicting no change, and those with a gap of over 6 eV were about 1.2 eV off. The work and the dipole are unchecked. About a fifth of the library was added after this comparison: most of its magnets, ordered alloys and semimetals, every crystal of over 24 atoms, and those with Pr, Nd or a noble gas.", "properties": {"valence offset": {"bar": "missed, with a mean error in a change of 0.92 eV, against a bar of 0.35 and 1.76 for predicting no change", "least_change_taken_as_resolved": "0.95 eV"}, "conduction offset": {"bar": "missed, with a mean error in a change of 0.70 eV, against a bar of 0.35 and 1.42 for predicting no change", "least_change_taken_as_resolved": "0.95 eV"}}}, "known_limit": "Where our DFT code holds a lanthanide's 4f shell in the core, it uses pslibrary's PAW files with an added f projector. That projector was set by agreement with VASP, so a repeat in VASP isn't wholly independent.", "warnings": ["The 4f electrons of Dy are held in the core, as for a trivalent atom, by pslibrary's PAW files with an added f projector that was set by agreement with VASP.", "Only those faces of Ca₅P₃O₁₂F that have small cells were tried, so it may have one of lower energy.", "Nothing tests how far the two crystals would react in time, or whether this interface could be grown. Other faces, endings or oxygen contents can give very different values."], "caution": "Some of these results are doubtful; see the notes after them.", "substrate": {"formula": "Ca5P3O12F", "space_group": "P6_3/m", "lattice_lengths_A": [9.32, 9.32, 6.859], "face": "(10-11)", "cells_in_the_ending": 1, "outer_planes_before_relaxing": "O, Ca at 0.4 Å, O₂ at 0.9 Å, CaPO at 1.3 Å (the cut goes through a plane of Ca₂, and leaves it partly filled, with Ca)", "on_the_relaxed_bare_face": "each element's outermost atom lies at a depth of 0.0 Å for O, 0.8 Å for Ca, 1.2 Å for F and 1.2 Å for P", "hse06_gap_eV": 7.54, "r2scan_rvv10_gap_without_spin_orbit_coupling_eV": 6.38, "spin_orbit_coupling_included": false, "bare_ionisation_energy_eV": 7.38, "bare_electron_affinity_eV": -0.16}, "film": {"formula": "DyCl3", "space_group": "Cmcm", "lattice_lengths_A": [3.777, 11.799, 8.463], "face": "(010)", "cells_in_the_ending": 1, "outer_planes_before_relaxing": "Cl, Cl₂ at 0.7 Å, Dy₂ at 1.9 Å", "on_the_relaxed_bare_face": "each element's outermost atom lies at a depth of 0.0 Å for Cl and 1.8 Å for Dy", "note": "The lattice lengths are the unstrained crystal's, and the bare levels the strained film's.", "hse06_gap_eV": 4.78, "r2scan_rvv10_gap_without_spin_orbit_coupling_eV": 3.98, "spin_orbit_coupling_included": true, "bare_ionisation_energy_eV": 8.36, "bare_electron_affinity_eV": 3.58}, "fit": "3 cells of DyCl₃(010) on 1 of Ca₅P₃O₁₂F(10-11), with [10-1] along [1-210], in 98.7 Å² and 264 atoms; the film is strained by +2.4% and +0.6% in the plane and −1.2% along its normal", "values": {"valence_offset_eV": -0.89, "conduction_offset_eV": -3.65, "work_of_separation_J_per_m2": 0.5, "shortest_distance_across_A": 2.21, "interface_dipole_eV": 0.09, "alignment": "staggered (type II), with the lower conduction edge in DyCl₃ and the higher valence edge in Ca₅P₃O₁₂F"}, "standard_errors": {}, "definitions": {"valence_offset_eV": "The film's valence edge less the substrate's.", "conduction_offset_eV": "The film's conduction edge less the substrate's.", "work_of_separation_J_per_m2": "The energy to part the interface into two relaxed slabs, with the film still strained.", "shortest_distance_across_A": "The shortest distance between an atom of the substrate and one of the film.", "interface_dipole_eV": "How far joining raises the film's levels against the substrate's, from where a common vacuum level puts them."}, "search": ["the learned potential PET-MAD, with D3's dispersion, relaxed 32 placings, and has a work of separation of 0.53 J/m² for this one", "Ca₅P₃O₁₂F ends, before relaxing and in one cell of its face, in O, Ca at 0.4 Å, O₂ at 0.9 Å, CaPO at 1.3 Å (the cut goes through a plane of Ca₂, and leaves it partly filled, with Ca)", "DyCl₃ ends, before relaxing and in one cell of its face, in Cl, Cl₂ at 0.7 Å, Dy₂ at 1.9 Å", "the potential has no spin, and was given Y in place of Dy"], "other_endings": [], "bonding": "shortest distance across 2.21 Å (Dy–O, the film's atom first); contacts within 1.17 times their covalent radii and 0.7 Å of both atoms' shortest: Dy–O 1.0 per nm² at 2.21 Å, Cl–Ca 4.1 per nm² at 2.81–3.18 Å", "structure": {"cell_A": [[9.32, 0.0, 0.0], [4.66, 10.592, 0.0], [0.0, 0.0, 57.6]], "symbols": "O Ca O O P O Ca Ca F O O P O O O Ca O O P O Ca Ca O P O O Ca O O O P O O F Ca Ca O P O O O Ca Ca O O O P O Ca Ca F O O P O O O Ca O O P O Ca Ca O P O O Ca O O O P O O F Ca Ca O P O O O Ca Ca O O O P O Ca Ca F O O P O O O Ca O O P O Ca Ca O P O O Ca O O O P O O F Ca Ca O P O O O Ca Ca O O O P O Ca Ca F O O P O O O Ca O O P O Ca Ca O P O O Ca O O O P O O F Ca Ca O P O O Ca O Cl Cl Cl Dy Dy Cl Cl Cl Cl Cl Cl Dy Dy Cl Cl Cl Cl Cl Cl Dy Dy Cl Cl Cl Cl Cl Cl Dy Dy Cl Cl Cl Cl Cl Cl Dy Dy Cl Cl Cl Cl Cl Cl Dy Dy Cl Cl Cl Cl Cl Cl Dy Dy Cl Cl Cl Cl Cl Cl Dy Dy Cl Cl Cl Cl Cl Cl Dy Dy Cl Cl Cl Cl Cl Cl Dy Dy Cl Cl Cl Cl Cl Cl Dy Dy Cl Cl Cl Cl Cl Cl Dy Dy Cl Cl Cl", "substrate_atoms": 168, "positions_from_the_learned_potential_A": [[0.75, 0.37, 6.83], [13.19, 9.45, 7.6], [7.76, 10.39, 7.77], [9.15, 5.1, 7.9], [1.67, 0.18, 8.04], [7.36, 7.01, 7.95], [9.13, 2.87, 8.2], [11.49, 6.14, 8.66], [4.15, 7.11, 7.99], [5.38, 1.01, 8.74], [5.62, 9.68, 8.95], [8.39, 6.19, 8.7], [7.94, 0.85, 8.66], [6.86, 3.05, 8.91], [11.66, 8.7, 9.04], [9.26, 9.43, 9.11], [1.6, 1.49, 8.9], [9.55, 7.12, 9.21], [6.69, 1.57, 9.26], [2.02, 4.14, 9.76], [5.87, 7.46, 9.72], [3.62, 2.23, 9.88], [7.71, 5.69, 10.01], [11.91, 8.41, 10.54], [9.18, 3.08, 10.55], [7.64, 8.57, 10.75], [9.35, 0.66, 10.72], [6.77, 1.43, 10.8], [12.08, 6.88, 10.72], [10.63, 8.87, 11.25], [10.52, 3.68, 11.0], [3.86, 0.29, 11.04], [13.17, 9.11, 11.07], [4.71, 3.88, 11.07], [7.02, 3.85, 11.17], [9.24, 6.99, 11.61], [2.02, 2.56, 11.66], [7.71, 9.75, 11.73], [10.3, 4.85, 11.97], [5.47, 6.74, 12.0], [6.33, 10.27, 12.14], [3.49, 5.33, 12.42], [5.87, 0.15, 12.56], [7.65, 5.85, 12.88], [8.53, 9.31, 12.95], [8.44, 0.65, 12.96], [6.24, 6.3, 13.26], [7.44, 2.95, 13.3], [4.66, 9.06, 13.35], [2.38, 1.58, 13.75], [4.66, 1.62, 13.79], [10.1, 7.02, 13.87], [5.45, 5.14, 13.91], [8.23, 1.81, 13.95], [3.32, 7.12, 13.96], [11.31, 9.22, 14.13], [2.67, 4.0, 14.18], [9.32, 4.79, 14.22], [6.27, 7.47, 14.26], [9.59, 2.37, 14.43], [11.32, 7.73, 14.48], [6.54, 10.27, 15.01], [5.75, 3.15, 15.09], [8.23, 8.47, 15.1], [7.44, 1.35, 15.18], [2.66, 3.89, 15.72], [4.39, 9.24, 15.77], [7.71, 4.15, 15.94], [4.66, 6.83, 15.97], [11.31, 7.62, 16.01], [2.67, 2.39, 16.07], [10.66, 4.5, 16.23], [5.75, 9.81, 16.25], [8.53, 6.47, 16.29], [3.88, 4.6, 16.32], [9.32, 9.99, 16.4], [11.6, 10.04, 16.44], [9.32, 2.56, 16.84], [6.54, 8.67, 16.9], [7.74, 5.32, 16.93], [0.88, 0.38, 17.23], [5.45, 2.3, 17.25], [6.33, 5.77, 17.31], [3.47, 0.89, 17.67], [10.51, 6.29, 17.76], [7.65, 1.41, 18.11], [8.53, 4.87, 18.18], [3.78, 6.8, 18.19], [6.24, 1.85, 18.49], [12.1, 9.1, 18.52], [4.66, 4.62, 18.58], [7.04, 7.73, 18.98], [9.32, 7.77, 19.02], [10.1, 2.57, 19.1], [5.45, 0.7, 19.13], [3.57, 7.96, 19.17], [3.32, 2.68, 19.19], [11.31, 4.78, 19.35], [7.33, 10.15, 19.41], [9.32, 0.35, 19.45], [6.27, 3.03, 19.49], [4.93, 8.52, 19.66], [2.0, 3.29, 19.71], [6.54, 5.83, 20.24], [10.41, 9.3, 20.32], [8.23, 4.02, 20.33], [12.1, 7.5, 20.41], [7.32, 10.04, 20.94], [4.39, 4.8, 20.99], [12.37, 10.3, 21.16], [4.66, 2.39, 21.2], [1.99, 3.18, 21.24], [7.33, 8.54, 21.3], [1.34, 0.06, 21.46], [5.75, 5.37, 21.47], [8.53, 2.03, 21.52], [3.88, 0.16, 21.55], [9.32, 5.55, 21.63], [11.6, 5.6, 21.67], [4.66, 8.71, 22.07], [6.54, 4.22, 22.12], [7.74, 0.88, 22.16], [5.54, 6.53, 22.46], [10.13, 8.42, 22.41], [6.32, 1.33, 22.52], [8.13, 7.02, 22.87], [1.18, 1.85, 23.0], [12.34, 7.56, 23.29], [8.51, 0.45, 23.42], [3.7, 2.38, 23.42], [10.92, 8.0, 23.66], [2.81, 4.73, 23.79], [4.67, 0.19, 23.81], [7.07, 3.27, 24.26], [9.38, 3.41, 24.28], [5.47, 8.68, 24.32], [10.16, 6.82, 24.3], [3.54, 3.53, 24.42], [8.02, 8.78, 24.35], [2.04, 0.29, 24.5], [7.26, 5.71, 24.56], [4.66, 6.46, 24.65], [10.93, 9.17, 24.65], [4.92, 4.03, 24.9], [6.71, 9.39, 24.87], [6.41, 1.4, 25.47], [10.43, 5.0, 25.61], [12.76, 10.25, 25.65], [2.7, 3.08, 25.64], [7.35, 5.64, 26.1], [4.33, 0.24, 26.13], [3.25, 5.64, 26.56], [9.43, 8.52, 26.42], [6.76, 9.3, 26.42], [7.31, 4.16, 26.5], [6.03, 6.27, 26.66], [5.62, 0.91, 26.71], [3.81, 8.07, 26.61], [8.58, 6.35, 26.63], [9.52, 0.83, 26.81], [2.32, 1.13, 26.69], [5.02, 4.2, 27.23], [11.07, 10.38, 27.38], [12.37, 6.95, 27.35], [5.13, 2.04, 27.62], [10.91, 7.2, 27.5], [5.69, 8.07, 27.88], [3.83, 6.78, 28.72], [11.8, 10.26, 50.77], [3.88, 0.31, 50.05], [5.73, 9.61, 50.06], [6.35, 1.43, 48.96], [1.69, 1.43, 48.75], [10.37, 9.61, 47.67], [8.56, 0.32, 47.68], [7.13, 10.26, 46.92], [6.36, 1.44, 44.94], [3.12, 2.08, 44.21], [9.6, 0.79, 44.21], [11.79, 10.26, 43.1], [10.24, 3.2, 42.95], [4.94, 0.79, 41.84], [7.78, 2.08, 41.84], [1.7, 1.44, 41.12], [11.8, 10.26, 39.11], [3.89, 0.32, 38.39], [5.71, 9.62, 38.39], [6.36, 1.43, 37.28], [1.7, 1.44, 37.12], [10.38, 9.61, 36.01], [8.55, 0.32, 36.02], [7.13, 10.26, 35.29], [6.38, 1.49, 33.41], [3.08, 2.16, 32.66], [9.61, 0.79, 32.66], [11.79, 10.27, 31.63], [10.19, 3.15, 31.31], [4.93, 0.74, 30.41], [7.79, 2.04, 30.23], [1.76, 1.34, 29.55], [4.03, 6.73, 50.77], [10.09, 7.37, 50.05], [7.29, 6.08, 50.06], [12.57, 8.49, 48.96], [7.9, 8.49, 48.75], [11.93, 6.08, 47.67], [5.45, 7.38, 47.68], [8.68, 6.73, 46.92], [12.57, 8.5, 44.94], [9.33, 9.14, 44.21], [6.49, 7.85, 44.21], [4.03, 6.73, 43.1], [7.13, 10.26, 42.95], [11.15, 7.85, 41.84], [4.67, 9.14, 41.84], [7.91, 8.5, 41.12], [4.03, 6.73, 39.11], [10.11, 7.38, 38.39], [7.27, 6.09, 38.39], [12.57, 8.5, 37.28], [7.91, 8.5, 37.12], [11.93, 6.08, 36.01], [5.45, 7.38, 36.02], [8.69, 6.73, 35.29], [12.68, 8.34, 33.14], [9.34, 9.1, 32.75], [6.55, 7.79, 32.41], [3.88, 6.68, 30.93], [7.22, 10.29, 31.55], [10.97, 8.08, 30.26], [4.67, 9.3, 30.2], [7.95, 8.62, 29.45], [5.58, 3.2, 50.77], [2.33, 3.84, 50.05], [8.84, 2.55, 50.06], [4.8, 4.96, 48.96], [9.46, 4.96, 48.75], [4.16, 2.55, 47.67], [7.0, 3.85, 47.68], [10.24, 3.2, 46.92], [4.81, 4.97, 44.94], [10.88, 5.61, 44.21], [8.04, 4.32, 44.21], [5.58, 3.2, 43.1], [8.69, 6.73, 42.95], [3.39, 4.32, 41.84], [6.22, 5.61, 41.84], [9.46, 4.97, 41.12], [5.58, 3.2, 39.11], [2.34, 3.85, 38.39], [8.82, 2.56, 38.39], [4.8, 4.96, 37.28], [9.46, 4.97, 37.12], [4.16, 2.55, 36.01], [7.0, 3.85, 36.02], [10.24, 3.2, 35.29], [4.78, 5.09, 33.04], [10.95, 5.56, 32.41], [8.06, 4.36, 32.57], [5.63, 3.19, 31.51], [8.75, 6.71, 31.25], [3.52, 4.04, 30.0], [6.36, 5.53, 29.98], [9.58, 4.9, 29.45]], "relaxed_positions_A": [[0.75, 0.37, 6.83], [13.19, 9.45, 7.6], [7.76, 10.39, 7.77], [9.15, 5.1, 7.9], [1.67, 0.18, 8.04], [7.36, 7.01, 7.95], [9.13, 2.87, 8.2], [11.49, 6.14, 8.66], [4.15, 7.11, 7.99], [5.38, 1.01, 8.74], [5.62, 9.68, 8.95], [8.39, 6.19, 8.7], [7.94, 0.85, 8.66], [6.86, 3.05, 8.91], [11.66, 8.7, 9.04], [9.26, 9.43, 9.11], [1.6, 1.49, 8.9], [9.55, 7.12, 9.21], [6.69, 1.57, 9.26], [2.02, 4.14, 9.76], [5.87, 7.46, 9.72], [3.62, 2.23, 9.88], [7.71, 5.69, 10.01], [11.91, 8.41, 10.54], [9.18, 3.08, 10.55], [7.64, 8.57, 10.75], [9.35, 0.66, 10.72], [6.77, 1.43, 10.8], [12.08, 6.88, 10.72], [10.63, 8.87, 11.25], [10.52, 3.68, 11.0], [3.86, 0.29, 11.04], [13.17, 9.11, 11.07], [4.71, 3.88, 11.07], [7.02, 3.85, 11.17], [9.24, 6.99, 11.61], [2.02, 2.56, 11.66], [7.71, 9.75, 11.73], [10.3, 4.85, 11.97], [5.47, 6.74, 12.0], [6.33, 10.27, 12.14], [3.49, 5.33, 12.42], [5.87, 0.15, 12.56], [7.65, 5.85, 12.88], [8.53, 9.31, 12.95], [8.44, 0.65, 12.96], [6.24, 6.3, 13.26], [7.44, 2.95, 13.3], [4.66, 9.06, 13.35], [2.38, 1.58, 13.75], [4.66, 1.62, 13.79], [10.1, 7.02, 13.87], [5.45, 5.14, 13.91], [8.23, 1.81, 13.95], [3.32, 7.12, 13.96], [11.31, 9.22, 14.13], [2.67, 4.0, 14.18], [9.32, 4.79, 14.22], [6.27, 7.47, 14.26], [9.59, 2.37, 14.43], [11.32, 7.73, 14.48], [6.54, 10.27, 15.01], [5.75, 3.15, 15.09], [8.23, 8.47, 15.1], [7.44, 1.35, 15.18], [2.66, 3.89, 15.72], [4.39, 9.24, 15.77], [7.71, 4.15, 15.94], [4.66, 6.83, 15.97], [11.31, 7.62, 16.01], [2.67, 2.39, 16.07], [10.66, 4.5, 16.23], [5.75, 9.81, 16.25], [8.53, 6.47, 16.29], [3.88, 4.6, 16.32], [9.32, 9.99, 16.4], [11.6, 10.04, 16.44], [9.32, 2.56, 16.84], [6.54, 8.67, 16.9], [7.74, 5.32, 16.93], [0.88, 0.38, 17.23], [5.45, 2.3, 17.25], [6.33, 5.77, 17.31], [3.47, 0.89, 17.67], [10.51, 6.29, 17.76], [7.65, 1.41, 18.11], [8.53, 4.87, 18.18], [3.78, 6.8, 18.19], [6.24, 1.85, 18.49], [12.1, 9.1, 18.52], [4.66, 4.62, 18.58], [7.04, 7.73, 18.98], [9.32, 7.77, 19.02], [10.1, 2.57, 19.1], [5.45, 0.7, 19.13], [3.57, 7.96, 19.17], [3.32, 2.68, 19.19], [11.31, 4.78, 19.35], [7.33, 10.15, 19.41], [9.32, 0.35, 19.45], [6.27, 3.03, 19.49], [4.93, 8.52, 19.66], [2.0, 3.29, 19.71], [6.54, 5.83, 20.24], [10.41, 9.3, 20.32], [8.23, 4.02, 20.33], [12.1, 7.5, 20.41], [7.32, 10.04, 20.94], [4.39, 4.8, 20.99], [12.37, 10.3, 21.16], [4.66, 2.39, 21.2], [1.99, 3.18, 21.24], [7.33, 8.54, 21.3], [1.34, 0.06, 21.46], [5.75, 5.37, 21.47], [8.53, 2.03, 21.52], [3.88, 0.16, 21.55], [9.32, 5.55, 21.63], [11.6, 5.6, 21.67], [4.66, 8.71, 22.07], [6.54, 4.22, 22.12], [7.74, 0.88, 22.16], [5.54, 6.53, 22.46], [10.13, 8.42, 22.42], [6.32, 1.33, 22.53], [8.12, 7.01, 22.86], [1.18, 1.85, 22.98], [12.34, 7.55, 23.3], [8.52, 0.45, 23.42], [3.7, 2.38, 23.43], [10.92, 8.0, 23.66], [2.8, 4.74, 23.8], [4.67, 0.19, 23.8], [7.06, 3.27, 24.25], [9.37, 3.41, 24.28], [5.48, 8.68, 24.33], [10.15, 6.84, 24.32], [3.53, 3.53, 24.43], [8.03, 8.79, 24.33], [2.04, 0.3, 24.51], [7.24, 5.72, 24.57], [4.67, 6.46, 24.66], [10.93, 9.18, 24.66], [4.91, 4.03, 24.91], [6.72, 9.39, 24.87], [6.42, 1.41, 25.49], [10.43, 5.0, 25.59], [12.76, 10.25, 25.65], [2.69, 3.09, 25.65], [7.35, 5.62, 26.11], [4.35, 0.22, 26.13], [3.24, 5.63, 26.59], [9.42, 8.5, 26.39], [6.81, 9.28, 26.42], [7.3, 4.14, 26.5], [6.04, 6.26, 26.68], [5.62, 0.91, 26.73], [3.82, 8.06, 26.6], [8.58, 6.33, 26.63], [9.55, 0.74, 26.86], [2.35, 1.12, 26.7], [5.02, 4.19, 27.23], [11.09, 10.39, 27.39], [12.37, 6.96, 27.37], [5.11, 2.03, 27.63], [10.91, 7.23, 27.52], [5.69, 8.09, 27.87], [3.83, 6.8, 28.74], [11.8, 10.26, 50.74], [3.88, 0.31, 50.02], [5.73, 9.62, 50.02], [6.35, 1.43, 48.92], [1.69, 1.43, 48.71], [10.37, 9.61, 47.63], [8.56, 0.32, 47.64], [7.13, 10.26, 46.89], [6.36, 1.44, 44.9], [3.12, 2.08, 44.18], [9.6, 0.79, 44.18], [11.79, 10.26, 43.07], [10.24, 3.2, 42.91], [4.94, 0.79, 41.8], [7.78, 2.08, 41.8], [1.7, 1.44, 41.08], [11.79, 10.26, 39.07], [3.89, 0.32, 38.35], [5.71, 9.62, 38.35], [6.36, 1.43, 37.24], [1.7, 1.44, 37.09], [10.38, 9.61, 35.98], [8.55, 0.32, 35.98], [7.13, 10.26, 35.25], [6.37, 1.48, 33.4], [3.09, 2.15, 32.64], [9.6, 0.8, 32.65], [11.79, 10.28, 31.6], [10.21, 3.17, 31.31], [4.92, 0.74, 30.39], [7.79, 2.05, 30.21], [1.76, 1.35, 29.55], [4.03, 6.73, 50.74], [10.09, 7.37, 50.02], [7.28, 6.08, 50.02], [12.57, 8.49, 48.92], [7.9, 8.49, 48.71], [11.93, 6.08, 47.63], [5.45, 7.38, 47.64], [8.68, 6.73, 46.89], [12.57, 8.5, 44.9], [9.33, 9.14, 44.18], [6.49, 7.85, 44.18], [4.03, 6.73, 43.07], [7.13, 10.26, 42.91], [11.15, 7.85, 41.8], [4.67, 9.14, 41.8], [7.91, 8.5, 41.08], [4.03, 6.73, 39.07], [10.11, 7.38, 38.35], [7.27, 6.09, 38.35], [12.57, 8.5, 37.24], [7.91, 8.5, 37.09], [11.93, 6.08, 35.98], [5.45, 7.38, 35.98], [8.69, 6.73, 35.25], [12.66, 8.37, 33.15], [9.32, 9.11, 32.73], [6.53, 7.79, 32.4], [3.89, 6.69, 30.95], [7.21, 10.29, 31.52], [10.97, 8.07, 30.27], [4.67, 9.31, 30.2], [7.95, 8.62, 29.45], [5.58, 3.2, 50.74], [2.33, 3.84, 50.02], [8.84, 2.55, 50.02], [4.8, 4.96, 48.92], [9.46, 4.96, 48.71], [4.16, 2.55, 47.63], [7.0, 3.85, 47.64], [10.24, 3.2, 46.89], [4.8, 4.97, 44.9], [10.88, 5.61, 44.18], [8.04, 4.32, 44.18], [5.58, 3.2, 43.07], [8.69, 6.73, 42.91], [3.39, 4.32, 41.8], [6.22, 5.61, 41.8], [9.46, 4.97, 41.08], [5.58, 3.2, 39.07], [2.34, 3.85, 38.35], [8.82, 2.56, 38.35], [4.8, 4.97, 37.24], [9.46, 4.97, 37.09], [4.16, 2.55, 35.98], [7.0, 3.85, 35.98], [10.24, 3.2, 35.25], [4.79, 5.07, 33.05], [10.95, 5.57, 32.41], [8.06, 4.35, 32.56], [5.63, 3.18, 31.49], [8.74, 6.72, 31.26], [3.5, 4.05, 30.02], [6.35, 5.53, 30.0], [9.57, 4.92, 29.44]], "largest_force_eV_per_A": 0.06}, "notes_on_the_results": {"warnings": ["Ca₅P₃O₁₂F's bare levels, and so the dipole, are those of its partly filled plane, and may be far from a real surface's. So may the line-up, where the crystals hardly bond.", "Alone, the slab of Ca₅P₃O₁₂F has rearranged, moving an atom of F by 1.3 Å. Its bare levels are that slab's, and the work is measured against it."]}, "run_times": ["structure search with the learned potential PET-MAD and D3 (264 atoms): 697 s on 16 vCPUs (Intel Xeon).", "r²SCAN+rVV10 potentials and edges of a bulk crystal in our DFT code, 2 runs (8 to 42 atoms): 7 to 20 s each on 16 vCPUs (AMD EPYC).", "HSE06 band edges of a bulk crystal in our DFT code (42 atoms): 17 s on 60 vCPUs (AMD EPYC).", "HSE06 band edges of a bulk crystal in our DFT code (8 atoms): 21 s on 16 vCPUs (AMD EPYC).", "r²SCAN+rVV10 relaxation of a slab in our DFT code, 3 runs (96 to 264 atoms): 96 to 607 s each on 16 vCPUs (AMD EPYC, Intel Xeon).", "r²SCAN+rVV10 single point of a slab in our DFT code, 3 runs (96 to 264 atoms): 125 to 681 s each on 16 vCPUs (Intel Xeon)."]}